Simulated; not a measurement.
{"formula": "Bi2Mo3O12", "space_group": "C2/c", "property": "band gap", "method": {"name": "HSE06, without phonons or spin–orbit coupling, but for the values that name the coupling", "program": "dft", "known_error": "In our tests on 25 oxides of early transition metals to which it gave 2 to 4 eV, HSE06 missed the measured gap, mostly an edge of absorption, by 0.4 eV on average, and was usually too wide."}, "notes": ["HSE06's band edges were sought on its k-mesh, at points where the ground state's bands lie at or near their edges, and where its own levels pointed to a narrower gap. So a place that symmetry doesn't fix is usually taken from those bands, and is only rough.", "The change that spin–orbit coupling makes to the gap is from HSE06 made self-consistent with it.", "HSE06's band edges weren't searched for again with the coupling, so its gap with that may really be narrower.", "Coordinates of k are in the reciprocal axes of the conventional cell."], "caution": "The crystal's structure or ground state is in some doubt; see the notes after the results.", "values": {"band_gap_eV": 3.74, "gap_type": "indirect", "valence_top_at": "Γ", "conduction_bottom_at": "near k = (0, 0.6, 0)", "least_direct_gap_eV": 3.78, "least_direct_gap_at": "Γ", "band_gap_with_spin_orbit_eV": 3.41, "least_direct_gap_with_spin_orbit_eV": 3.45}, "measured": ["Measured on Bi2Mo3O12 (P21/c): band gap 2.88 eV."], "structure": {"cell": {"a": 7.685, "b": 11.733, "c": 11.493, "beta": 108.81}, "sites": [["Bi", "8f", 0.1665, 0.1153, 0.093], ["Mo", "4e", 0, 0.8757, 0.25], ["Mo", "8f", 0.1449, 0.393, 0.5524], ["O", "8f", 0.0579, 0.4614, 0.9211], ["O", "8f", 0.0573, 0.2902, 0.4428], ["O", "8f", 0.1166, 0.2038, 0.8848], ["O", "8f", 0.1375, 0.0455, 0.4619], ["O", "8f", 0.1709, 0.0386, 0.7218], ["O", "8f", 0.2305, 0.3208, 0.6929]], "relaxed_in": "r²SCAN", "starting_structure": "a guess, made by putting other elements into another crystal's structure, and relaxing or resizing it with learned potentials"}, "ground_state": {"method": "r²SCAN", "program": "dft", "energy_above_hull_meV_per_atom": 0, "band_gap_eV": 2.96, "band_gap_with_spin_orbit_eV": 2.7, "magnetic_order": "none"}, "notes_on_the_results": {"notes": ["The remaining notes are on the crystal's structure and ground state.", "The ground state's band edges weren't searched for again with spin–orbit coupling, so its gap with that may be too wide."]}, "run_times": {"this_property": ["HSE06 single point with band energies, 2 runs (34 atoms): 43 s (12 k-points, bands at 2 k-points) and 73 s (18 k-points, bands at 5 k-points) on 16 vCPUs (AMD EPYC).", "HSE06+SOC single point with band energies (34 atoms, 12 k-points, bands at 2 k-points): 12 min on 8 vCPUs (AMD EPYC).", "Together these used 2.2 vCPU-hours."]}}